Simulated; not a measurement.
{"material": "Pnma SnSe(100) on I4/mcm TlInTe₂(100)", "family": "junctions of semiconductors and insulators", "design": {"substrate": "TlInTe2", "film": "SnSe", "fit": 1}, "method": "One abrupt interface between two stoichiometric slabs in vacuum, at 0 K, with the film strained to the substrate. Indices are on the axes of each space group's standard setting. Each crystal was relaxed beforehand in r²SCAN+rVV10 in VASP. The learned potential PET-MAD ranked its faces and endings, and with D3 chose the arrangement, and but for magnetic metals and some other magnets set the film's thinning and inner displacements and each slab's far face, which DFT holds as they are. r²SCAN+rVV10 in our DFT code (PAW, 480 eV, dipole correction) relaxed up to 6 Å on each side of the interface, and the same atoms of each slab alone, for up to three pairs of endings. The values are those of the pair with the highest work of separation less the cost of its two cuts, which is the potential's less what the bare slabs gain in DFT. Band edges are those of the unstrained bulk crystals in HSE06, plus any spin–orbit shift from r²SCAN in VASP, lined up by the atoms' potentials in each slab's middle, and followed to the interface along any field there.", "check_against_measurements": {"summary": "The valence offsets were compared with published measurements on 103 pairs, whatever face was measured, and the conduction offsets on 40, many of them derived from measured gaps. They were 0.91 and 0.93 eV off (root mean square). Half of the valence offsets were within 0.38 eV, but 19 missed by over 1 eV, and the worst by 3.9 eV. Sorted afterwards, those with a face that is said to be made neutral by a partly filled plane, or with a warning of a field, did no better than predicting no change, and those with a gap of over 6 eV were about 1.2 eV off. The work and the dipole are unchecked. About a fifth of the library was added after this comparison: most of its magnets, ordered alloys and semimetals, every crystal of over 24 atoms, and those with Pr, Nd or a noble gas.", "properties": {"valence offset": {"bar": "missed, with a mean error in a change of 0.92 eV, against a bar of 0.35 and 1.76 for predicting no change", "least_change_taken_as_resolved": "0.95 eV"}, "conduction offset": {"bar": "missed, with a mean error in a change of 0.70 eV, against a bar of 0.35 and 1.42 for predicting no change", "least_change_taken_as_resolved": "0.95 eV"}}}, "warnings": ["Spin–orbit coupling may close or invert TlInTe₂'s gap, which these edges don't allow for, so they may be out by a few tenths of an eV.", "Nothing tests how far the two crystals would react in time, or whether this interface could be grown. Other faces, endings or oxygen contents can give very different values."], "substrate": {"formula": "TlInTe2", "space_group": "I4/mcm", "lattice_lengths_A": [8.534, 8.534, 7.23], "face": "(100)", "cells_in_the_ending": 1, "outer_planes_before_relaxing": "Te₂, Tl₂In₂ at 1.5 Å", "on_the_relaxed_bare_face": "each element's outermost atom lies at a depth of 0.0 Å for Te, 1.5 Å for In and 1.7 Å for Tl", "hse06_gap_eV": 0.91, "r2scan_rvv10_gap_without_spin_orbit_coupling_eV": 0.71, "spin_orbit_coupling_included": true, "bare_ionisation_energy_eV": 5.5, "bare_electron_affinity_eV": 4.59}, "film": {"formula": "SnSe", "space_group": "Pnma", "lattice_lengths_A": [11.486, 4.112, 4.608], "face": "(100)", "cells_in_the_ending": 1, "outer_planes_before_relaxing": "Sn, Se at 0.3 Å, Se at 2.7 Å", "on_the_relaxed_bare_face": "each element's outermost atom lies at a depth of 0.0 Å for Sn and 0.3 Å for Se", "note": "The lattice lengths are the unstrained crystal's, and the bare levels the strained film's.", "hse06_gap_eV": 0.98, "r2scan_rvv10_gap_without_spin_orbit_coupling_eV": 0.84, "spin_orbit_coupling_included": true, "bare_ionisation_energy_eV": 4.82, "bare_electron_affinity_eV": 3.84}, "fit": "6 cells of SnSe(100) on 2 of TlInTe₂(100), with [010] along [010], in 123.4 Å² and 192 atoms; the film is strained by +4.6% and +3.8% in the plane and −2.5% along its normal", "values": {"valence_offset_eV": 0.65, "conduction_offset_eV": 0.72, "work_of_separation_J_per_m2": 0.22, "shortest_distance_across_A": 3.51, "interface_dipole_eV": -0.03, "alignment": "staggered (type II), with the lower conduction edge in TlInTe₂ and the higher valence edge in SnSe"}, "standard_errors": {}, "definitions": {"valence_offset_eV": "The film's valence edge less the substrate's.", "conduction_offset_eV": "The film's conduction edge less the substrate's.", "work_of_separation_J_per_m2": "The energy to part the interface into two relaxed slabs, with the film still strained.", "shortest_distance_across_A": "The shortest distance between an atom of the substrate and one of the film.", "interface_dipole_eV": "How far joining raises the film's levels against the substrate's, from where a common vacuum level puts them."}, "search": ["the learned potential PET-MAD, with D3's dispersion, relaxed 32 placings, and has a work of separation of 0.23 J/m² for this one", "TlInTe₂ ends, before relaxing and in one cell of its face, in Te₂, Tl₂In₂ at 1.5 Å", "SnSe ends, before relaxing and in one cell of its face, in Sn, Se at 0.3 Å, Se at 2.7 Å"], "other_endings": [], "bonding": "shortest distance across 3.51 Å (Sn–Te, the film's atom first); contacts within 1.17 times their covalent radii and 0.7 Å of both atoms' shortest: none", "structure": {"cell_A": [[0.0, 8.534, 0.0], [-14.46, 0.0, 0.0], [0.0, 0.0, 61.44]], "symbols": "Te Te Tl Tl In In Te Te Te Te Tl Tl In In Te Te Te Te Tl Tl In In Te Te Te Te Tl Tl In In Te Te Te Te Tl Tl In In Te Te Te Te Tl Tl In In Te Te Te Te Tl Tl In In Te Te Te Te Tl Tl In In Te Te Te Te Tl Tl In In Te Te Te Te Tl Tl In In Te Te Te Te Tl Tl In In Te Te Te Te Tl Tl In In Te Te Sn Se Se Sn Sn Se Se Sn Sn Se Se Sn Sn Se Se Sn Sn Se Se Sn Sn Se Se Sn Sn Se Se Sn Sn Se Se Sn Sn Se Se Sn Sn Se Se Sn Sn Se Se Sn Sn Se Se Sn Sn Se Se Sn Sn Se Se Sn Sn Se Se Sn Sn Se Se Sn Sn Se Se Sn Sn Se Se Sn Sn Se Se Sn Sn Se Se Sn Sn Se Se Sn Sn Se Se Sn Sn Se Se Sn Sn Se Se Sn", "substrate_atoms": 96, "positions_from_the_learned_potential_A": [[-3.62, 6.98, 6.87], [-7.24, 1.57, 6.86], [-5.42, 4.28, 8.58], [-1.81, 4.25, 8.58], [-5.43, 0.01, 8.33], [-1.81, 0.0, 8.33], [-3.62, 1.52, 9.93], [-7.23, 7.03, 9.93], [-0.0, 2.72, 11.21], [-3.62, 5.81, 11.2], [-1.81, 0.0, 12.73], [-5.42, 0.0, 12.73], [-1.81, 4.27, 12.73], [-5.42, 4.27, 12.73], [-7.23, 5.81, 14.27], [-3.62, 2.73, 14.27], [-3.62, 7.0, 15.46], [-7.23, 1.54, 15.46], [-5.42, 4.27, 17.0], [-1.81, 4.27, 17.0], [-5.42, 8.53, 17.0], [-1.81, 0.0, 17.0], [-3.62, 1.54, 18.54], [-7.23, 7.0, 18.54], [-0.0, 2.73, 19.73], [-3.62, 5.81, 19.73], [-1.81, 0.0, 21.27], [-5.42, 0.0, 21.27], [-1.81, 4.27, 21.27], [-5.42, 4.27, 21.27], [-7.23, 5.81, 22.81], [-3.62, 2.73, 22.81], [-3.62, 7.0, 24.0], [-7.23, 1.54, 24.0], [-5.42, 4.27, 25.54], [-1.81, 4.27, 25.54], [-5.42, 8.53, 25.54], [-1.81, 0.0, 25.54], [-3.61, 1.53, 27.09], [-7.23, 7.0, 27.09], [-14.46, 2.76, 28.39], [-3.63, 5.83, 28.35], [-1.83, 0.11, 29.78], [-5.51, 8.47, 29.79], [-1.8, 4.34, 29.92], [-5.45, 4.25, 29.85], [-7.27, 5.77, 31.36], [-3.63, 2.77, 31.38], [-10.85, 6.98, 6.87], [-0.01, 1.57, 6.86], [-12.65, 4.28, 8.58], [-9.04, 4.25, 8.58], [-12.66, 0.01, 8.33], [-9.04, 0.0, 8.33], [-10.85, 1.52, 9.93], [-0.0, 7.03, 9.93], [-7.23, 2.72, 11.21], [-10.85, 5.81, 11.2], [-9.04, 0.0, 12.73], [-12.65, 0.0, 12.73], [-9.04, 4.27, 12.73], [-12.65, 4.27, 12.73], [-14.46, 5.81, 14.27], [-10.85, 2.73, 14.27], [-10.85, 7.0, 15.46], [0.0, 1.54, 15.46], [-12.65, 4.27, 17.0], [-9.04, 4.27, 17.0], [-12.65, 8.53, 17.0], [-9.04, 0.0, 17.0], [-10.85, 1.54, 18.54], [0.0, 7.0, 18.54], [-7.23, 2.73, 19.73], [-10.85, 5.81, 19.73], [-9.04, 0.0, 21.27], [-12.65, 0.0, 21.27], [-9.04, 4.27, 21.27], [-12.65, 4.27, 21.27], [-14.46, 5.81, 22.81], [-10.85, 2.73, 22.81], [-10.85, 7.0, 24.0], [0.0, 1.54, 24.0], [-12.65, 4.27, 25.54], [-9.04, 4.27, 25.54], [-12.65, 8.53, 25.54], [-9.04, 0.0, 25.54], [-10.84, 1.54, 27.09], [-14.46, 7.02, 27.1], [-7.23, 2.69, 28.29], [-10.84, 5.8, 28.31], [-9.11, 8.51, 29.65], [-12.64, 0.03, 29.65], [-9.04, 4.22, 29.84], [-12.61, 4.27, 29.92], [-14.4, 5.94, 31.31], [-10.81, 2.67, 31.36], [-10.74, 2.66, 54.58], [-12.54, 0.53, 54.3], [-10.14, 2.66, 51.93], [-13.16, 0.53, 51.64], [-11.88, 2.66, 48.84], [-0.46, 0.54, 48.48], [-12.52, 2.67, 46.16], [-14.29, 0.52, 45.8], [-10.77, 2.66, 43.24], [-12.54, 0.51, 42.89], [-10.13, 2.65, 40.55], [-13.18, 0.52, 40.2], [-11.89, 2.66, 37.39], [-0.45, 0.5, 37.13], [-12.5, 2.61, 34.74], [-14.32, 0.49, 34.46], [-5.92, 2.66, 54.58], [-7.72, 0.53, 54.3], [-5.32, 2.66, 51.93], [-8.34, 0.53, 51.64], [-7.06, 2.66, 48.84], [-10.1, 0.54, 48.48], [-7.7, 2.67, 46.16], [-9.47, 0.52, 45.8], [-5.95, 2.66, 43.24], [-7.72, 0.51, 42.89], [-5.31, 2.65, 40.55], [-8.36, 0.52, 40.2], [-7.08, 2.68, 37.35], [-10.08, 0.52, 37.09], [-7.64, 2.66, 34.66], [-9.45, 0.52, 34.44], [-1.1, 2.66, 54.58], [-2.9, 0.53, 54.3], [-0.5, 2.66, 51.93], [-3.52, 0.53, 51.64], [-2.23, 2.66, 48.84], [-5.28, 0.54, 48.48], [-2.88, 2.67, 46.16], [-4.65, 0.52, 45.8], [-1.13, 2.66, 43.24], [-2.9, 0.51, 42.89], [-0.49, 2.65, 40.55], [-3.54, 0.52, 40.2], [-2.24, 2.64, 37.52], [-5.25, 0.53, 37.13], [-2.81, 2.65, 34.87], [-4.61, 0.52, 34.48], [-10.74, 6.93, 54.58], [-12.54, 4.8, 54.3], [-10.14, 6.93, 51.93], [-13.16, 4.79, 51.64], [-11.88, 6.92, 48.84], [-0.46, 4.8, 48.48], [-12.52, 6.94, 46.16], [-14.29, 4.79, 45.8], [-10.77, 6.92, 43.24], [-12.54, 4.78, 42.89], [-10.13, 6.91, 40.55], [-13.18, 4.79, 40.2], [-11.89, 6.9, 37.34], [-0.46, 4.78, 37.28], [-12.53, 6.88, 34.69], [-14.39, 4.73, 34.56], [-5.92, 6.93, 54.58], [-7.72, 4.8, 54.3], [-5.32, 6.93, 51.93], [-8.34, 4.79, 51.64], [-7.06, 6.92, 48.84], [-10.1, 4.8, 48.48], [-7.7, 6.94, 46.16], [-9.47, 4.79, 45.8], [-5.95, 6.92, 43.24], [-7.72, 4.78, 42.89], [-5.31, 6.91, 40.55], [-8.36, 4.79, 40.2], [-7.06, 6.94, 37.44], [-10.08, 4.78, 37.06], [-7.61, 6.96, 34.79], [-9.42, 4.82, 34.37], [-1.1, 6.93, 54.58], [-2.9, 4.8, 54.3], [-0.5, 6.93, 51.93], [-3.52, 4.79, 51.64], [-2.23, 6.92, 48.84], [-5.28, 4.8, 48.48], [-2.88, 6.94, 46.16], [-4.65, 4.79, 45.8], [-1.13, 6.92, 43.24], [-2.9, 4.78, 42.89], [-0.49, 6.91, 40.55], [-3.54, 4.79, 40.2], [-2.26, 6.91, 37.4], [-5.26, 4.8, 37.13], [-2.8, 6.89, 34.71], [-4.64, 4.75, 34.45]], "relaxed_positions_A": [[-3.62, 6.98, 6.87], [-7.24, 1.57, 6.86], [-5.42, 4.28, 8.58], [-1.81, 4.25, 8.58], [-5.43, 0.01, 8.33], [-1.81, 0.0, 8.33], [-3.62, 1.52, 9.93], [-7.23, 7.03, 9.93], [-0.0, 2.72, 11.21], [-3.62, 5.81, 11.2], [-1.81, 0.0, 12.73], [-5.42, 0.0, 12.73], [-1.81, 4.27, 12.73], [-5.42, 4.27, 12.73], [-7.23, 5.81, 14.27], [-3.62, 2.73, 14.27], [-3.62, 7.0, 15.46], [-7.23, 1.54, 15.46], [-5.42, 4.27, 17.0], [-1.81, 4.27, 17.0], [-5.42, 8.53, 17.0], [-1.81, 0.0, 17.0], [-3.62, 1.54, 18.54], [-7.23, 7.0, 18.54], [0.0, 2.73, 19.73], [-3.62, 5.81, 19.73], [-1.81, 0.0, 21.27], [-5.42, 0.0, 21.27], [-1.81, 4.27, 21.27], [-5.42, 4.27, 21.27], [-7.23, 5.81, 22.81], [-3.62, 2.73, 22.81], [-3.62, 7.0, 24.0], [-7.23, 1.54, 24.0], [-5.42, 4.27, 25.54], [-1.81, 4.27, 25.54], [-5.42, 8.53, 25.54], [-1.81, 0.0, 25.54], [-3.62, 1.53, 27.08], [-7.23, 7.01, 27.09], [-14.46, 2.75, 28.31], [-3.63, 5.85, 28.25], [-1.84, 0.1, 29.68], [-5.46, 8.49, 29.71], [-1.81, 4.34, 29.84], [-5.44, 4.25, 29.78], [-7.23, 5.78, 31.3], [-3.62, 2.74, 31.27], [-10.85, 6.98, 6.87], [-0.01, 1.57, 6.86], [-12.65, 4.28, 8.58], [-9.04, 4.25, 8.58], [-12.66, 0.01, 8.33], [-9.04, 0.0, 8.33], [-10.85, 1.52, 9.93], [-0.0, 7.03, 9.93], [-7.23, 2.72, 11.21], [-10.85, 5.81, 11.2], [-9.04, 0.0, 12.73], [-12.65, 0.0, 12.73], [-9.04, 4.27, 12.73], [-12.65, 4.27, 12.73], [-14.46, 5.81, 14.27], [-10.85, 2.73, 14.27], [-10.85, 7.0, 15.46], [0.0, 1.54, 15.46], [-12.65, 4.27, 17.0], [-9.04, 4.27, 17.0], [-12.65, 8.53, 17.0], [-9.04, 0.0, 17.0], [-10.85, 1.54, 18.54], [0.0, 7.0, 18.54], [-7.23, 2.73, 19.73], [-10.85, 5.81, 19.73], [-9.04, 0.0, 21.27], [-12.65, 0.0, 21.27], [-9.04, 4.27, 21.27], [-12.65, 4.27, 21.27], [-14.46, 5.81, 22.81], [-10.85, 2.73, 22.81], [-10.85, 7.0, 24.0], [0.0, 1.54, 24.0], [-12.65, 4.27, 25.54], [-9.04, 4.27, 25.54], [-12.65, 8.53, 25.54], [-9.04, 0.0, 25.54], [-10.84, 1.53, 27.08], [-14.46, 7.02, 27.09], [-7.23, 2.69, 28.22], [-10.84, 5.82, 28.26], [-9.06, 8.52, 29.71], [-12.66, 0.05, 29.68], [-9.03, 4.24, 29.8], [-12.63, 4.3, 29.87], [-14.45, 5.95, 31.24], [-10.83, 2.72, 31.32], [-10.69, 2.65, 54.38], [-12.5, 0.51, 54.1], [-10.1, 2.64, 51.73], [-13.12, 0.51, 51.45], [-11.83, 2.64, 48.64], [-0.42, 0.52, 48.29], [-12.47, 2.65, 45.96], [-14.25, 0.51, 45.6], [-10.72, 2.64, 43.04], [-12.49, 0.5, 42.69], [-10.09, 2.63, 40.36], [-13.13, 0.51, 40.0], [-11.88, 2.63, 37.38], [-0.44, 0.47, 37.05], [-12.53, 2.59, 34.72], [-14.32, 0.47, 34.41], [-5.87, 2.65, 54.38], [-7.68, 0.51, 54.1], [-5.28, 2.64, 51.73], [-8.3, 0.51, 51.45], [-7.01, 2.64, 48.64], [-10.06, 0.52, 48.29], [-7.65, 2.65, 45.96], [-9.43, 0.51, 45.6], [-5.9, 2.64, 43.04], [-7.67, 0.5, 42.69], [-5.27, 2.63, 40.36], [-8.31, 0.51, 40.0], [-7.07, 2.64, 37.33], [-10.1, 0.49, 37.04], [-7.66, 2.64, 34.64], [-9.45, 0.5, 34.41], [-1.05, 2.65, 54.38], [-2.86, 0.51, 54.1], [-0.46, 2.64, 51.73], [-3.48, 0.51, 51.45], [-2.19, 2.64, 48.64], [-5.24, 0.52, 48.29], [-2.83, 2.65, 45.96], [-4.61, 0.51, 45.6], [-1.08, 2.64, 43.04], [-2.85, 0.5, 42.69], [-0.45, 2.63, 40.36], [-3.49, 0.51, 40.0], [-2.22, 2.61, 37.5], [-5.26, 0.51, 37.06], [-2.82, 2.62, 34.83], [-4.6, 0.49, 34.44], [-10.69, 6.91, 54.38], [-12.5, 4.78, 54.1], [-10.1, 6.91, 51.73], [-13.12, 4.78, 51.45], [-11.83, 6.91, 48.64], [-0.42, 4.79, 48.29], [-12.47, 6.92, 45.96], [-14.25, 4.77, 45.6], [-10.72, 6.91, 43.04], [-12.49, 4.76, 42.69], [-10.09, 6.9, 40.36], [-13.13, 4.77, 40.0], [-11.9, 6.88, 37.33], [-0.44, 4.76, 37.2], [-12.56, 6.85, 34.66], [-14.4, 4.69, 34.51], [-5.87, 6.91, 54.38], [-7.68, 4.78, 54.1], [-5.28, 6.91, 51.73], [-8.3, 4.78, 51.45], [-7.01, 6.91, 48.64], [-10.06, 4.79, 48.29], [-7.65, 6.92, 45.96], [-9.43, 4.77, 45.6], [-5.9, 6.91, 43.04], [-7.67, 4.76, 42.69], [-5.27, 6.9, 40.36], [-8.31, 4.77, 40.0], [-7.04, 6.91, 37.44], [-10.09, 4.76, 37.03], [-7.63, 6.95, 34.79], [-9.43, 4.81, 34.37], [-1.05, 6.91, 54.38], [-2.86, 4.78, 54.1], [-0.46, 6.91, 51.73], [-3.48, 4.78, 51.45], [-2.19, 6.91, 48.64], [-5.24, 4.79, 48.29], [-2.83, 6.92, 45.96], [-4.61, 4.77, 45.6], [-1.08, 6.91, 43.04], [-2.85, 4.76, 42.69], [-0.45, 6.9, 40.36], [-3.49, 4.77, 40.0], [-2.24, 6.89, 37.38], [-5.27, 4.76, 37.07], [-2.81, 6.87, 34.67], [-4.63, 4.73, 34.42]], "largest_force_eV_per_A": 0.015}, "run_times": ["structure search with the learned potential PET-MAD and D3 (192 atoms): 339 s on 16 vCPUs (AMD EPYC).", "r²SCAN+rVV10 potentials and edges of a bulk crystal in our DFT code, 2 runs (8 atoms): 8 to 18 s each on 16 vCPUs (AMD EPYC, Intel Xeon).", "HSE06 band edges of a bulk crystal in our DFT code, 2 runs (8 atoms): 12 to 15 s each on 16 vCPUs (AMD EPYC).", "r²SCAN+rVV10 relaxation of a slab in our DFT code, 3 runs (96 to 192 atoms): 198 to 1,961 s each on 16 vCPUs (Intel Xeon).", "r²SCAN+rVV10 single point of a slab in our DFT code (192 atoms): 267 s on 60 vCPUs (Intel Xeon).", "r²SCAN+rVV10 single point of a slab in our DFT code, 2 runs (96 atoms): 140 to 271 s each on 16 vCPUs (Intel Xeon)."]}